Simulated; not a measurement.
{"property": "nucleation of a metal on a surface: a small cluster, flat against heaped", "metal": "Zn", "atoms": 4, "substrate": "Ti(0001)", "series": ["Zn clusters on Ti(0001), by the number of atoms", "Clusters of 4 atoms on Ti(0001), by the metal", "Clusters of 4 Zn atoms, by the substrate"], "slab": "The slab was cut from the bulk crystal, and its lowest 32 atoms are held. Its cell has 64 atoms.", "method": "Plane-wave PAW DFT, with a dipole correction, a 3×3 k-mesh and 0.15 eV of Gaussian smearing, from which the energies are extrapolated to none. PBEsol (cutoff 420 eV) chose the structures. r²SCAN+rVV10 (450 eV) and RPBE (420 eV) relaxed those again wherever they give a value, with no wider search. Each of these has its own lattice constant, with r²SCAN+rVV10's c/a. In the DFT code each final energy had a search for lower electronic states with collinear spins, which doesn't try every magnetic order. There is no spin–orbit, zero-point or thermal term, and no vibrations were calculated. The free atom is in each method's lowest state, which needn't be the real atom's.", "search": "The learned potentials PET-MAD-S v1.6.0 and PET-OMat-S v1.0.0 (with D3) relaxed 200 random, grown and altered starts, and any that split or came within 4.3 Å of its periodic image was dropped. PBEsol at 420 eV on a 2×2 k-mesh shifted off Γ began to relax 17 of their low structures, and went on with 7, of which 3 had the full settings. A potential also chose some of the relaxations' steps, but every structure here ends on DFT's own forces (at most 0.06 eV/Å, or 0.08 in the other relaxed methods).", "definitions": "A cluster is heaped if an atom sits on top of others, or stands over 1.2 Å above one and clearly further from the slab, so an upright one counts. Any other is called flat, and can be tilted, puckered or even three-dimensional. Either may be a saddle. One under which a bond of the slab has parted counts apart, as reacted. Reactions, alloying and defects weren't searched for. But for their difference, the energies are of the lower of flat and heaped, and a positive binding is a gain.", "known_errors": "This method missed our own marks against measurements. In r²SCAN+rVV10, dimers' binding on metals had a median error of 47% (0.09 eV; always guessing the measured median gives 34%), too strong in 6 of 14, with the right sign in 10 of 11 changes over 0.1 eV. Lone atoms' binding, nearly all on metals, had a median error of 26% (0.53 eV; always guessing the measured median gives 15%), too strong in 21 of 26, with the right sign in 48 of 62 changes over 0.1 eV. Whether the flat cluster of six is the lower gave the observed wetting in 50 of 59 pairs, and wrongly said 'wets' in 9 and 'does not wet' in 0, while guessing that metals alone are wetted gets 50. No nitride, silica or passivated face was among these. A search of twice the effort from another seed, on 25 random pairs of this sort, ended over 0.1 eV lower for 8 of 129 structures and as much higher for 1 (by at most 1.2 eV, or 11% of that one's binding against free atoms). It found 6 forms that the first hadn't, and missed 3. With a denser mesh (and a metal one layer thicker) or a wider sheet, the binding per atom of 12 clusters of four against free atoms moved by at most 0.09 eV (2%). Heaped less flat moved by at most 0.11 eV (10% of its mean size), but for one case whose new search missed the lowest heap, by 2.0 eV.", "doubts": ["Some of these results are doubtful; see the notes after them."], "energies_eV": {"heaped less flat, for the whole cluster (positive if flat is lower)": {"PBEsol": 1.05, "RPBE": 0.87}, "binding per atom, against lone adatoms": {"PBEsol": 0.08, "r²SCAN+rVV10": 0.16, "RPBE": 0.04}, "binding of the last atom, against a lone adatom": {"PBEsol": 0.14, "r²SCAN+rVV10": 0.17, "RPBE": 0.02}, "energy per atom over the bulk metal": {"PBEsol": -0.37, "r²SCAN+rVV10": -0.19, "RPBE": -0.49}, "binding per atom, against free atoms": {"PBEsol": 1.95, "r²SCAN+rVV10": 1.87, "RPBE": 1.23}, "binding against two clusters, of 2 and 2 atoms": {"PBEsol": 0.19, "r²SCAN+rVV10": 0.28, "RPBE": 0.07}}, "agreement_on_the_sign": {"heaped less flat, for the whole cluster (positive if flat is lower)": "all 2 methods agree", "binding per atom, against lone adatoms": "too close to tell, as a value is within 0.04 eV of zero"}, "changes_of_form": ["In r²SCAN+rVV10 the heaped cluster became flat."], "structures_in_PBEsol": {"surface_cell_ang": [[11.6, 0.0], [5.8, 10.05]], "flat": {"shape": "planar", "raised_atoms": 0, "distances_between_neighbours_ang": [2.64, 2.64, 2.67], "each_atom's_nearest_in_the_slab_ang": ["Ti 2.55, Ti 2.64, Ti 2.77", "Ti 2.58, Ti 2.62, Ti 2.87", "Ti 2.59, Ti 2.62, Ti 2.88", "Ti 2.52, Ti 2.67, Ti 2.83"], "heights_over_the_clean_slab's_highest_atom_but_H_ang": [1.97, 2.02, 1.96, 1.95], "largest_move_of_a_slab_atom_but_H_ang": 0.26, "atoms'_Hirshfeld_moments_muB": [0.0, 0.0, 0.0, 0.0], "moment_of_the_cell_muB": 13.1, "work_function_eV": 4.12, "binding_within_the_cluster_lifted_off_and_frozen_eV": 0.46, "binding_of_that_frozen_cluster_to_the_slab_eV": 7.34, "distance_to_its_periodic_image_ang": 5.7, "atoms_from_its_middle_ang": ["Zn -2.65 -2.62 -0.01", "Zn -1.46 -0.24 0.04", "Zn 0.76 1.17 -0.01", "Zn 3.35 1.69 -0.02"], "nearest_slab_atoms_ang": ["Ti 2.13 1.37 -2.21", "Ti -2.40 -1.25 -2.14", "Ti -0.96 1.33 -1.99", "Ti -3.85 -3.79 -2.06", "Ti 5.03 1.34 -2.06", "Ti -0.93 -3.66 -1.92", "Ti 3.53 3.82 -1.88", "Ti 0.56 -1.07 -1.80", "Ti 0.59 3.73 -1.82", "Ti 3.45 -1.08 -1.82", "Ti -3.74 1.31 -1.82"]}, "heaped": {"shape": "three-dimensional", "raised_atoms": 1, "distances_between_neighbours_ang": [2.52, 2.52, 2.53, 2.87, 2.89, 3.04], "each_atom's_nearest_in_the_slab_ang": ["Ti 2.64, Ti 2.69, Ti 2.73", "Ti 2.66, Ti 2.69, Ti 2.69", "Ti 2.64, Ti 2.69, Ti 2.73", "Ti 4.27"], "heights_over_the_clean_slab's_highest_atom_but_H_ang": [2.05, 2.04, 2.05, 3.92], "largest_move_of_a_slab_atom_but_H_ang": 0.11, "atoms'_Hirshfeld_moments_muB": [0.0, 0.0, 0.0, 0.0], "moment_of_the_cell_muB": 13.1, "work_function_eV": 4.15, "binding_within_the_cluster_lifted_off_and_frozen_eV": 1.36, "binding_of_that_frozen_cluster_to_the_slab_eV": 5.39, "distance_to_its_periodic_image_ang": 8.6, "atoms_from_its_middle_ang": ["Zn -1.46 -0.92 -0.46", "Zn 1.43 -0.82 -0.47", "Zn 0.07 1.71 -0.47", "Zn -0.05 0.02 1.40"], "nearest_slab_atoms_ang": ["Ti -2.89 -1.68 -2.54", "Ti 0.01 3.34 -2.54", "Ti 2.91 -1.68 -2.52", "Ti 1.48 0.85 -2.58", "Ti 0.00 -1.71 -2.58", "Ti -1.45 0.83 -2.55"]}}, "lone_adatom": {"binding_against_the_free_atom_eV": {"PBEsol": 1.87, "r²SCAN+rVV10": 1.71, "RPBE": 1.19}, "in_PBEsol": {"each_atom's_nearest_in_the_slab_ang": ["Ti 2.63, Ti 2.65, Ti 2.65"], "heights_over_the_clean_slab's_highest_atom_but_H_ang": [1.95], "largest_move_of_a_slab_atom_but_H_ang": 0.1, "atoms'_Hirshfeld_moments_muB": [0.0], "moment_of_the_cell_muB": 15.3, "work_function_eV": 4.34}}, "free_atom's_unpaired_electrons": {"PBEsol": 0.0, "r²SCAN+rVV10": 0.0, "RPBE": 0.0}, "bulk_metal_cohesive_energy_eV": {"PBEsol": 1.58, "r²SCAN+rVV10": 1.69, "RPBE": 0.74}, "clean_slab_in_PBEsol": {"work_function_eV": 4.47}, "other_runs": "Those of the lone adatom, the clean slab and the other references are in this pair's record of two atoms, and each smaller cluster's in its own.", "notes_on_the_results": {"doubts": ["With 4 Zn a learned potential gave a lower structure that came too near its periodic image, such as an endless chain, so a larger cell may hold a lower and longer shape.", "The program questioned the state or energy of the lone adatom in PBEsol (unconfirmed_state), the flat cluster of 3 in PBEsol (unconfirmed_state), the heaped cluster of 3 in PBEsol (unconfirmed_state), the flat cluster in PBEsol (unconfirmed_state), the heaped cluster in PBEsol (unconfirmed_state) and the clean slab in PBEsol (unconfirmed_state).", "The clean slab is magnetic in PBEsol, r²SCAN+rVV10 and RPBE, which may be an artefact, and the energies there include whatever of that magnetism the metal quenches."]}, "run_times": ["search for a cluster's structures on the learned potential PET-MAD-S v1.6.0 (68 atoms): 346 s on 8 vCPUs (AMD EPYC).", "search for a cluster's structures on the learned potential PET-OMat-S v1.0.0 (68 atoms): 220 s on 8 vCPUs (AMD EPYC).", "PBEsol points of a first look at a cluster (first steps chosen on PET-MAD-S v1.6.0, corrected to them), in the DFT code, 8 runs (68 atoms): 20 to 34 s each on one H100.", "PBEsol points of a first look at a cluster (first steps chosen on PET-OMat-S v1.0.0, corrected to them), in the DFT code, 9 runs (68 atoms): 18 to 23 s each on one H100.", "PBEsol points that relax a cluster (first steps chosen on PET-OMat-S v1.0.0, corrected to them), in the DFT code (68 atoms): 19 s on one H100.", "PBEsol points that relax a cluster (first steps chosen on PET-MAD-S v1.6.0, corrected to them), in the DFT code, 2 runs (68 atoms): 28 to 50 s each on one H100.", "PBEsol points that relax a cluster, with the search for lower states (first steps chosen on PET-OMat-S v1.0.0, corrected to them), in the DFT code, 2 runs (68 atoms): 74 to 99 s each on one H100.", "PBEsol points that relax a cluster, with the search for lower states (first steps chosen on PET-MAD-S v1.6.0, corrected to them), in the DFT code (68 atoms): 90 s on one H100.", "r²SCAN+rVV10 points that relax a cluster, with the search for lower states (first steps chosen on PET-OMat-S v1.0.0, corrected to them), in the DFT code, 2 runs (68 atoms): 48 to 95 s each on one H100.", "RPBE points that relax a cluster, with the search for lower states (first steps chosen on PET-OMat-S v1.0.0, corrected to them), in the DFT code, 2 runs (68 atoms): 29 to 40 s each on one H100.", "PBEsol single points of a cluster lifted off its slab, with the search for lower states, in the DFT code, 2 runs (4 atoms): 9 to 10 s each on one H100."]}